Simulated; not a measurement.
{"title": "Ordered monolayers of R–SH (R = octadecyl) on bare Re(0001)", "method": "Plane-wave PAW DFT in VASP 6.6.1, at 0 K with no vibrations. rev-vdW-DF2 relaxed the structures, and r²SCAN+rVV10, optB88-vdW and BEEF-vdW are single points on those. The three vdW-DFs use VASP's recommended PAW datasets at 500 eV, and r²SCAN+rVV10 harder ones at 600 eV. The single points have real-space projectors, a dipole correction and on a metal a finer mesh of k-points than the relaxations. Smearing is Gaussian, of 0.15 eV on a metal and otherwise 0.03, and energies are extrapolated to none. At each density, rigid molecules with extended chains were packed from random starts, the learned potential PET-MAD-S with D3 relaxed and varied the best of those, and DFT relaxed the lowest few. The free molecule is the lowest of up to four conformers, with its chain extended.", "known_errors": "This kind of calculation missed our marks against measured monolayers, each of which was compared at its measured density, or else at the one with the lowest energy per molecule. For 33 layers the change of work function was off by 0.5 to 0.6 eV (69 to 87%, by the functional), mostly too negative, which is about as poor as guessing one value. Only 8 of those were measured from a clean face, and there rev-vdW-DF2 was off by 0.4 eV (56%). The tilts of 22 were off by 23° (109%), mostly too large. The thicknesses of 13 were off by 18%, and the densities of 18 by 19%, both mostly too small. The energies are unchecked. A second, harder search of 55 random layers found a packing over 0.1 eV lower for 3 of them, by up to 0.3 eV (16%). It moved their changes of work function, which depend strongly on the packing, by about 0.14 eV (12%) on average, and by up to 1.6 eV. Finer k-points moved 16 layers' energies by at most 0.02 eV (0.3% on average). The layer is a perfect crystal with at most three molecules in its cell, on a flat face. So small a cell can space the heads unevenly, which overstates a layer's crowding. A real layer has disordered chains, domains and pinholes, and may rebuild the face, as thiolates do on Cu, Ag and Au by binding adatoms. The search started from the stated form of the head, with acidic protons free to move, so another form may be lower. No barrier to forming the layer, or to its falling apart, was calculated. The energies leave out the entropy that a gas loses on binding, and any solvent, so they don't by themselves say which density forms. ", "face": {"name": "bare Re(0001)", "made": "The slab was cut from the bulk crystal, with 4 atomic layers. The lowest 2 are held at the bulk's places. It keeps the lattice constants of r²SCAN+rVV10, and was relaxed again in each layer's own cell."}, "molecule": {"formula": "C₁₈H₃₈S", "smiles": "SCCCCCCCCCCCCCCCCCC", "R": "octadecyl"}, "equation": "R–SH → RS* + ½ H₂", "notation": "* marks what is on the face, and a negative energy is downhill from the clean face and the gas. A tilt is from the face's normal, and the thickness runs from the clean face's highest atom to each molecule's highest, both other than H, and is averaged over the cell's molecules. The change of work function is that of the vacuum level over the face, against that under the slab.", "layers": [{"molecules_per_nm²": 5.08, "area_per_molecule_Å²": 19.7, "molecules_in_the_cell": 1, "k_points": "10×10", "energy_of_the_equation_per_molecule_eV": {"rev-vdW-DF2": -3.29, "r²SCAN+rVV10": -3.4, "optB88-vdW": -3.81, "BEEF-vdW": -2.55}, "energy_per_area_in_rev-vdW-DF2_eV_per_nm²": -16.7, "change_of_work_function_eV": {"rev-vdW-DF2": -1.79, "r²SCAN+rVV10": -1.84, "optB88-vdW": -1.72, "BEEF-vdW": -1.65}, "work_function_of_the_clean_slab_eV": {"rev-vdW-DF2": 5.24, "r²SCAN+rVV10": 5.16, "optB88-vdW": 5.25, "BEEF-vdW": 5.23}, "tilt_of_each_tail_degrees": [28], "thickness_Å": 22.3, "gauche_bonds_within_the_cell's_tails": 0, "each_molecule's_bonds_to_the_face_Å": ["S–Re 2.41, S–Re 2.41, S–Re 2.92"], "packings_relaxed_with_the_potential": 51, "DFT's_other_packings_above_it_eV_per_molecule": [0.01, 0.02]}, {"molecules_per_nm²": 4.36, "area_per_molecule_Å²": 22.9, "molecules_in_the_cell": 2, "k_points": "4×9", "energy_of_the_equation_per_molecule_eV": {"rev-vdW-DF2": -3.56, "r²SCAN+rVV10": -3.77, "optB88-vdW": -4.05, "BEEF-vdW": -2.81}, "energy_per_area_in_rev-vdW-DF2_eV_per_nm²": -15.5, "change_of_work_function_eV": {"rev-vdW-DF2": -1.83, "r²SCAN+rVV10": -1.89, "optB88-vdW": -1.77, "BEEF-vdW": -1.7}, "work_function_of_the_clean_slab_eV": {"rev-vdW-DF2": 5.27, "r²SCAN+rVV10": 5.17, "optB88-vdW": 5.26, "BEEF-vdW": 5.23}, "tilt_of_each_tail_degrees": [41, 41], "thickness_Å": 19.4, "gauche_bonds_within_the_cell's_tails": 0, "each_molecule's_bonds_to_the_face_Å": ["S–Re 2.43, S–Re 2.44, S–Re 3.09", "S–Re 2.38, S–Re 2.38, S–Re 2.44"], "packings_relaxed_with_the_potential": 80, "DFT's_other_packings_above_it_eV_per_molecule": [0.02, 0.05]}, {"molecules_per_nm²": 3.81, "area_per_molecule_Å²": 26.2, "molecules_in_the_cell": 1, "k_points": "8×9", "energy_of_the_equation_per_molecule_eV": {"rev-vdW-DF2": -3.55, "r²SCAN+rVV10": -3.73, "optB88-vdW": -4.04, "BEEF-vdW": -2.97}, "energy_per_area_in_rev-vdW-DF2_eV_per_nm²": -13.5, "change_of_work_function_eV": {"rev-vdW-DF2": -1.9, "r²SCAN+rVV10": -1.96, "optB88-vdW": -1.84, "BEEF-vdW": -1.77}, "work_function_of_the_clean_slab_eV": {"rev-vdW-DF2": 5.33, "r²SCAN+rVV10": 5.18, "optB88-vdW": 5.26, "BEEF-vdW": 5.23}, "tilt_of_each_tail_degrees": [47], "thickness_Å": 17.7, "gauche_bonds_within_the_cell's_tails": 0, "each_molecule's_bonds_to_the_face_Å": ["S–Re 2.41, S–Re 2.41, S–Re 2.57"], "packings_relaxed_with_the_potential": 63, "DFT's_other_packings_above_it_eV_per_molecule": [0.02, 0.05]}], "between_the_densities": {"molecules_per_nm²_with_the_lowest_energy_per_molecule": {"rev-vdW-DF2": 4.36, "r²SCAN+rVV10": 4.36, "optB88-vdW": 4.36, "BEEF-vdW": 3.81}, "one_density_is_within_0.05_eV_of_the_lowest_in_every_method": true, "energy_of_each_added_molecule_eV": {"from 3.81 to 4.36 per nm²": {"rev-vdW-DF2": -3.6, "r²SCAN+rVV10": -4.1, "optB88-vdW": -4.1, "BEEF-vdW": -1.7}, "from 4.36 to 5.08 per nm²": {"rev-vdW-DF2": -1.7, "r²SCAN+rVV10": -1.2, "optB88-vdW": -2.3, "BEEF-vdW": -1.0}}, "note": "An added molecule's energy is a small difference between two layers, which magnifies their errors several times."}, "structure_of_one_layer": {"molecules_per_nm²": 5.08, "cell_Å": [[-0.0, 4.766, 0.0], [-4.127, -2.383, 0.0], [0.0, 0.0, 48.0]], "atoms_Å": ["Re 0.00 1.59 1.00 held", "Re -2.75 -1.59 3.23 held", "Re 0.00 1.60 5.57", "Re -2.74 3.14 7.70", "Re -2.75 1.59 1.00 held", "Re -1.38 0.79 3.23 held", "Re -2.76 1.59 5.53", "Re -1.39 0.79 7.60", "Re -1.38 -0.79 1.00 held", "Re 0.00 3.18 3.23 held", "Re -1.39 3.97 5.53", "Re -4.16 0.83 7.69", "S 0.44 6.61 9.62", "C -0.79 5.90 10.84", "C -0.02 4.99 11.79", "C -0.77 4.66 13.08", "C 0.04 3.75 14.00", "C -0.61 3.48 15.35", "C 0.23 2.58 16.25", "C -0.40 2.29 17.61", "C 0.46 1.39 18.49", "C -0.17 1.09 19.85", "C 0.69 0.20 20.74", "C 0.06 -0.09 22.10", "C 0.91 -0.98 23.01", "C 0.27 -1.25 24.37", "C 1.12 -2.12 25.29", "C 0.47 -2.37 26.65", "C 1.31 -3.21 27.60", "C 0.64 -3.43 28.96", "C 1.49 -4.24 29.94", "H -1.20 6.79 11.35", "H -1.62 5.38 10.35", "H 0.93 5.48 12.06", "H 0.26 4.07 11.25", "H -1.74 4.18 12.84", "H -1.03 5.60 13.61", "H 1.03 4.22 14.16", "H 0.25 2.80 13.48", "H -0.81 4.44 15.86", "H -1.61 3.01 15.19", "H 0.44 1.62 15.72", "H 1.22 3.05 16.40", "H -1.39 1.82 17.46", "H -0.60 3.24 18.13", "H 0.66 0.44 17.96", "H 1.45 1.87 18.64", "H -1.16 0.61 19.70", "H -0.38 2.04 20.38", "H 0.90 -0.76 20.22", "H 1.68 0.67 20.89", "H -0.15 0.86 22.62", "H -0.93 -0.57 21.95", "H 1.11 -1.94 22.49", "H 1.90 -0.50 23.15", "H -0.72 -1.73 24.22", "H 0.06 -0.29 24.87", "H 2.11 -1.64 25.44", "H 1.33 -3.09 24.80", "H 0.25 -1.39 27.13", "H -0.52 -2.85 26.50", "H 1.53 -4.19 27.13", "H 2.29 -2.73 27.75", "H -0.33 -3.95 28.80", "H 0.39 -2.45 29.40", "H 0.97 -4.40 30.90", "H 2.44 -3.71 30.16", "H 1.75 -5.22 29.52"]}, "run_times": ["rev-vdW-DF2 relaxation of a molecule in VASP, with the learned potential PET-MAD-S choosing the steps, 2 runs (57 atoms): 484 to 577 s each on 32 vCPUs (AMD EPYC).", "single points of a molecule in VASP, in rev-vdW-DF2, optB88-vdW, BEEF-vdW (57 atoms): 556 s on 32 vCPUs (AMD EPYC).", "single points of a molecule in VASP, in r²SCAN+rVV10 (57 atoms): 564 s on 32 vCPUs (AMD EPYC).", "rev-vdW-DF2 relaxation of a molecule in VASP, with the learned potential PET-MAD-S choosing the steps (2 atoms): 160 s on 8 vCPUs (AMD EPYC).", "single points of a molecule in VASP, in rev-vdW-DF2, optB88-vdW, BEEF-vdW (2 atoms): 206 s on 8 vCPUs (AMD EPYC).", "single points of a molecule in VASP, in r²SCAN+rVV10 (2 atoms): 183 s on 8 vCPUs (AMD EPYC).", "search over packings with the learned potential PET-MAD-S and D3, 2 runs (68 to 72 atoms): 176 to 235 s each on 16 vCPUs (Intel Xeon).", "rev-vdW-DF2 relaxation in VASP, with the learned potential PET-MAD-S choosing the steps, 9 runs (68 to 140 atoms): 3,147 to 10,561 s each on 32 vCPUs (AMD EPYC, Intel Xeon).", "rev-vdW-DF2 relaxation in VASP, with the learned potential PET-MAD-S choosing the steps, 7 runs (12 to 28 atoms): 718 to 1,717 s each on 16 vCPUs (AMD EPYC, Intel Xeon).", "single points in VASP, in rev-vdW-DF2, optB88-vdW, BEEF-vdW, 4 runs (68 to 140 atoms): 1,986 to 5,618 s each on 32 vCPUs (AMD EPYC, Intel Xeon).", "single points in VASP, in r²SCAN+rVV10, 6 runs (12 to 140 atoms): 2,240 to 8,140 s each on 32 vCPUs (AMD EPYC, Intel Xeon).", "single points in VASP, in rev-vdW-DF2, with spin, 3 runs (68 to 140 atoms): 900 to 2,586 s each on 32 vCPUs (AMD EPYC).", "single points in VASP, in rev-vdW-DF2, optB88-vdW, BEEF-vdW, 4 runs (12 to 28 atoms): 2,399 to 3,921 s each on 16 vCPUs (AMD EPYC).", "search over packings with the learned potential PET-MAD-S and D3 (140 atoms): 858 s on 32 vCPUs (AMD EPYC)."]}